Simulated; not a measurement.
{"material": "I4/mmm La₂BiO₂(101) on Fm-3m PbSe(110)", "family": "metals on semiconductors and insulators", "design": {"substrate": "PbSe", "film": "La2BiO2", "fit": 1}, "method": "One abrupt interface between two stoichiometric slabs in vacuum, at 0 K, with the film strained to the substrate. Indices are on the axes of each space group's standard setting. Each crystal was relaxed beforehand in r²SCAN+rVV10 in VASP. The learned potential PET-MAD ranked its faces and endings, and with D3 chose the arrangement, and but for magnetic metals and some other magnets set the film's thinning and inner displacements and each slab's far face, which DFT holds as they are. r²SCAN+rVV10 in our DFT code (PAW, 480 eV, dipole correction) relaxed up to 6 Å on each side of the interface, and the same atoms of each slab alone, for up to three pairs of endings. The values are those of the pair with the highest work of separation less the cost of its two cuts, which is the potential's less what the bare slabs gain in DFT. Band edges are those of the unstrained bulk crystals in HSE06, plus any spin–orbit shift, lined up by the atoms' potentials in each slab's middle, and followed to the interface along any field there. The spin–orbit shifts of PbSe are HSE06's own, on that build. They're how far the whole zone's edges move, against the mean potential, when the coupling is turned on.", "check_against_measurements": {"summary": "The barriers were compared with published measurements on 249 pairs, whatever face was measured and with a pair's two barriers related by its measured gap, and were 0.45 eV off for electrons and 0.53 for holes (root mean square), with the largest misses on wide gaps. Their differences between two substrates under one metal beat predicting none, though for electrons only narrowly without the gaps of over 5 eV, but those between two metals on one substrate didn't: they were 0.44 eV off against 0.38, though 70% of those measured at 0.2 eV or more had the right sign. The works were compared with those of 62 pairs, mostly from liquid drops on ceramics or glass and then raised by 28% (the median by which the solid metals' calculated surface energies exceed their liquids' measured surface tensions), and were 0.76 J/m² too high on average, most of all on nitrides, SiC and diamond, and their differences were worse than predicting none (1.04 against 0.54 J/m²). The dipole is unchecked. Where two metals' barriers were calculated to differ by 0.65 eV or more, the measured difference was typically a third of that, so a ranking of metals is the calculation's, and may not hold in real contacts. The 25 electron barriers that were calculated at 0.6 eV or less, with 1.5 eV or more for holes, were 0.5 eV too low on average. About a fifth of the library was added after this comparison: most of its magnets, ordered alloys and semimetals, every crystal of over 24 atoms, and those with Pr, Nd or a noble gas. Eleven electron barriers with those metals, seven of them Cr's, were then 0.77 eV off, or 0.43 without Cr on BN, which was 2.2 eV too low. Three more were stopped unfinished.", "properties": {"electron barrier": {"bar": "missed, with an error in a change of substrate of 0.63 eV, against a bar of 0.40 and 1.31 for predicting no change", "least_change_taken_as_resolved": "0.65 eV"}, "hole barrier": {"bar": "missed, with an error in a change of substrate of 0.80 eV, against a bar of 0.40 and 1.71 for predicting no change", "least_change_taken_as_resolved": "0.8 eV"}}, "failed": {"a barrier's change between two metals on one substrate": "an error of 0.44 eV, against a bar of 0.40 and 0.38 for predicting no change", "work of separation": "an error in a change of 1.04 J/m², against a bar of 0.45 and 0.54 for predicting no change"}}, "known_limit": "Against measurements of liquid metals on crystals with a gap, this method's works of separation did worse than predicting no change. They are those of ideal, clean faces, and can be many times the measured ones, above all on diamond, SiC and nitrides. Our DFT code often warns that a k-mesh, which is shifted off Γ, lacks the crystal's symmetry. For 107 bulk crystals with that warning, the HSE06 gaps were within 0.1 eV of VASP's. Its effect on the slabs is untested.", "warnings": ["Nothing tests how far the two crystals would react in time, or whether this interface could be grown. Other faces, endings or oxygen contents can give very different values."], "caution": "Some of these results are doubtful; see the notes after them.", "substrate": {"formula": "PbSe", "space_group": "Fm-3m", "lattice_lengths_A": [6.145, 6.145, 6.145], "face": "(110)", "cells_in_the_ending": 1, "outer_planes_before_relaxing": "PbSe, PbSe at 2.2 Å", "on_the_relaxed_bare_face": "each element's outermost atom lies at a depth of 0.0 Å for Se and 0.1 Å for Pb", "hse06_gap_eV": 0.15, "r2scan_rvv10_gap_without_spin_orbit_coupling_eV": 0.57, "spin_orbit_coupling_included": true, "bare_ionisation_energy_eV": 4.66, "bare_electron_affinity_eV": 4.5}, "film": {"formula": "La2BiO2", "space_group": "I4/mmm", "lattice_lengths_A": [4.058, 4.058, 14.129], "face": "(101)", "cells_in_the_ending": 1, "outer_planes_before_relaxing": "O, La at 0.3 Å, La at 1.6 Å, O at 2.0 Å", "on_the_relaxed_bare_face": "each element's outermost atom lies at a depth of 0.0 Å for O, 0.4 Å for La and 2.4 Å for Bi", "note": "The lattice lengths are the unstrained crystal's, and the bare levels the strained film's.", "bare_work_function_eV": 1.91}, "fit": "5 cells of La₂BiO₂(101) on 6 of PbSe(110), with [15-1] along [1-1-4], in 160.2 Å² and 207 atoms; the film is strained by +4.9% and +2.4% in the plane and −3.7% along its normal", "values": {"electron_barrier_eV": null, "hole_barrier_eV": null, "work_of_separation_J_per_m2": 0.67, "shortest_distance_across_A": 2.37, "interface_dipole_eV": null}, "standard_errors": {"electron_barrier_eV": null, "hole_barrier_eV": null, "interface_dipole_eV": null}, "definitions": {"electron_barrier_eV": "The substrate's conduction edge less the Fermi level.", "hole_barrier_eV": "The Fermi level less the substrate's valence edge.", "work_of_separation_J_per_m2": "The energy to part the interface into two relaxed slabs, with the film still strained.", "shortest_distance_across_A": "The shortest distance between an atom of the substrate and one of the film.", "interface_dipole_eV": "How far joining raises the film's levels against the substrate's, from where a common vacuum level puts them.", "standard_errors": "Rough allowances for tied endings, a field in a slab, charge in r²SCAN's bands or a semimetal's gap on the k-mesh. They aren't statistical, and leave out the method's own error."}, "search": ["the learned potential PET-MAD, with D3's dispersion, relaxed 32 placings of 2 pairs of endings, and has a work of separation of 0.66 J/m² for this one", "PbSe ends, before relaxing and in one cell of its face, in PbSe, PbSe at 2.2 Å", "La₂BiO₂ ends, before relaxing and in one cell of its face, in O, La at 0.3 Å, La at 1.6 Å, O at 2.0 Å"], "other_endings": null, "bonding": "shortest distance across 2.37 Å (O–Pb, the film's atom first); contacts within 1.17 times their covalent radii and 0.7 Å of both atoms' shortest: O–Pb 1.2 per nm² at 2.37–2.40 Å, La–Se 3.7 per nm² at 3.05–3.25 Å, La–Pb 0.6 per nm² at 3.58 Å", "structure": {"cell_A": [[4.345, 12.29, 0.0], [-13.036, 0.0, 0.0], [0.0, 0.0, 48.0]], "symbols": "Pb Se Pb Se Pb Se Pb Se Pb Se Pb Se Pb Se Pb Se Pb Se Pb Se Pb Se Pb Se Pb Se Pb Se Pb Se Pb Se Pb Se Pb Se Pb Se Pb Se Pb Se Pb Se Pb Se Pb Se Pb Se Pb Se Pb Se Pb Se Pb Se Pb Se Pb Se Pb Se Pb Se Pb Se Pb Se Pb Se Pb Se Pb Se Pb Se Pb Se Pb Se Pb Se Pb Se Pb Se Pb Se Pb Se Pb Se Pb Se Pb Se Pb Se Pb Se Pb Se Pb Se Pb Se Pb Se Pb Se Pb Se Pb Se Pb Se Pb Se Pb Se Pb Se Pb Se Pb Se Pb Se Pb Se Bi O La La O Bi O La La O Bi O La La O Bi O La La O Bi O La La O Bi O La La O Bi O La La O Bi O La La O Bi O La La O Bi O La La O Bi O La La O Bi O La La O Bi O La La O Bi O La La O Bi O La La O", "substrate_atoms": 132, "positions_from_the_learned_potential_A": [[-8.69, 0.2, 7.32], [-8.69, 2.99, 7.28], [-6.52, 3.08, 9.22], [-2.17, 12.28, 9.25], [-8.69, 0.03, 11.63], [-8.69, 3.04, 11.63], [-6.52, 3.07, 13.71], [-6.52, 0.0, 13.71], [-8.69, 0.0, 15.89], [-8.69, 3.07, 15.89], [-6.52, 3.07, 18.06], [-6.52, 0.0, 18.06], [-8.69, 0.0, 20.23], [-8.69, 3.07, 20.23], [-6.52, 3.07, 22.4], [-6.52, 0.0, 22.4], [-8.66, 0.03, 24.51], [-8.66, 3.08, 24.59], [-6.36, 3.1, 27.16], [-6.62, 0.13, 26.83], [-8.72, 0.34, 28.72], [-8.76, 3.14, 29.21], [-8.69, 6.34, 7.32], [-8.69, 9.13, 7.28], [-6.52, 9.23, 9.22], [-6.52, 6.14, 9.25], [-8.69, 6.17, 11.63], [-8.69, 9.18, 11.63], [-6.52, 9.22, 13.71], [-6.52, 6.14, 13.71], [-8.69, 6.14, 15.89], [-8.69, 9.22, 15.89], [-6.52, 9.22, 18.06], [-6.52, 6.14, 18.06], [-8.69, 6.14, 20.23], [-8.69, 9.22, 20.23], [-6.52, 9.22, 22.4], [-6.52, 6.14, 22.4], [-8.69, 6.08, 24.45], [-8.79, 9.17, 24.63], [-6.48, 9.27, 26.72], [-6.29, 6.18, 26.95], [-8.65, 6.14, 28.72], [-8.43, 9.15, 28.88], [-4.34, 0.2, 7.32], [-4.35, 2.99, 7.28], [-2.18, 3.08, 9.22], [2.17, 12.28, 9.25], [-4.34, 0.03, 11.63], [-4.34, 3.04, 11.63], [-2.17, 3.07, 13.71], [-2.17, 0.0, 13.71], [-4.35, 0.0, 15.89], [-4.35, 3.07, 15.89], [-2.17, 3.07, 18.06], [-2.17, 0.0, 18.06], [-4.35, 0.0, 20.23], [-4.35, 3.07, 20.23], [-2.17, 3.07, 22.4], [-2.17, 0.0, 22.4], [-4.36, 0.06, 24.51], [-4.44, 3.06, 24.58], [-2.37, 2.99, 26.92], [2.19, 12.2, 26.76], [-0.09, 10.79, 28.88], [-4.26, 3.21, 29.18], [-4.34, 6.34, 7.32], [-4.35, 9.13, 7.28], [-2.18, 9.23, 9.22], [-2.17, 6.14, 9.25], [-4.34, 6.17, 11.63], [-4.34, 9.18, 11.63], [-2.17, 9.22, 13.71], [-2.17, 6.14, 13.71], [-4.35, 6.14, 15.89], [-4.35, 9.22, 15.89], [-2.17, 9.22, 18.06], [-2.17, 6.14, 18.06], [-4.35, 6.14, 20.23], [-4.35, 9.22, 20.23], [-2.17, 9.22, 22.4], [-2.17, 6.14, 22.4], [-4.32, 6.17, 24.5], [-4.33, 9.22, 24.46], [-1.99, 9.39, 26.72], [-2.17, 6.2, 26.87], [-4.21, 6.47, 28.85], [-4.19, 9.36, 28.51], [0.0, 0.2, 7.32], [-0.0, 2.99, 7.28], [-10.87, 3.08, 9.22], [-6.52, 12.28, 9.25], [0.0, 0.03, 11.63], [0.0, 3.04, 11.63], [-10.86, 3.07, 13.71], [-10.86, 0.0, 13.71], [0.0, 0.0, 15.89], [-0.0, 3.07, 15.89], [-10.86, 3.07, 18.06], [-10.86, 0.0, 18.06], [-0.0, 0.0, 20.23], [-0.0, 3.07, 20.23], [-10.86, 3.07, 22.4], [-10.86, 0.0, 22.4], [-0.05, 0.05, 24.52], [0.01, 3.05, 24.59], [-10.84, 3.07, 26.72], [-10.92, 0.03, 26.93], [4.11, 12.25, 28.79], [-0.07, 2.81, 28.64], [0.0, 6.34, 7.32], [-0.0, 9.13, 7.28], [2.17, 9.23, 9.22], [-10.86, 6.14, 9.25], [0.0, 6.17, 11.63], [0.0, 9.18, 11.63], [2.17, 9.22, 13.71], [2.17, 6.14, 13.71], [-0.0, 6.14, 15.89], [-0.0, 9.22, 15.89], [2.17, 9.22, 18.06], [2.17, 6.14, 18.06], [-0.0, 6.14, 20.23], [-0.0, 9.22, 20.23], [2.17, 9.22, 22.4], [2.17, 6.14, 22.4], [-0.0, 6.16, 24.48], [0.13, 9.2, 24.5], [2.28, 9.12, 26.8], [1.98, 6.09, 26.76], [-0.04, 5.89, 28.77], [1.01, 8.31, 29.99], [0.84, 4.19, 40.72], [-8.26, 2.32, 40.52], [0.99, 7.68, 40.34], [-9.25, 3.72, 39.03], [-10.34, 1.58, 38.63], [0.36, 4.87, 37.84], [-8.92, 3.25, 36.69], [-10.02, 1.13, 36.39], [-9.97, 4.75, 35.31], [-11.1, 2.67, 34.85], [-0.47, 5.96, 33.78], [-9.65, 4.38, 33.0], [-10.81, 2.36, 32.54], [-10.82, 5.92, 31.72], [1.1, 3.98, 31.36], [-8.72, 6.65, 40.72], [-4.79, 4.78, 40.52], [-8.57, 10.14, 40.34], [-5.77, 6.17, 39.03], [-6.87, 4.04, 38.63], [-9.2, 7.33, 37.84], [-5.44, 5.71, 36.69], [-6.54, 3.59, 36.39], [-6.54, 7.17, 35.28], [-7.62, 5.06, 34.88], [-9.66, 8.59, 33.84], [-6.2, 6.64, 33.01], [-7.35, 4.64, 32.57], [-7.15, 8.24, 31.56], [-8.35, 6.23, 31.12], [-5.24, 9.11, 40.72], [-1.31, 7.24, 40.52], [-9.44, 0.31, 40.34], [-2.3, 8.63, 39.03], [-3.39, 6.5, 38.63], [-5.73, 9.79, 37.84], [-1.97, 8.17, 36.69], [-3.07, 6.04, 36.39], [-2.99, 9.65, 35.21], [-4.17, 7.55, 34.89], [-6.1, 11.18, 33.6], [-2.6, 9.06, 32.91], [-3.82, 6.93, 32.72], [-3.6, 10.33, 31.33], [-4.87, 8.37, 31.35], [-2.64, 1.73, 40.72], [-7.39, 12.15, 40.52], [-2.48, 5.22, 40.34], [0.31, 1.26, 39.03], [3.56, 11.41, 38.63], [-3.12, 2.41, 37.84], [-12.4, 0.79, 36.69], [-9.15, 10.96, 36.39], [-0.4, 2.31, 35.25], [-1.52, 0.19, 34.86], [-4.11, 3.3, 33.7], [-0.09, 1.84, 32.91], [3.17, 11.99, 32.64], [-1.17, 3.22, 31.42], [-2.17, 1.11, 31.15], [-1.77, 11.56, 40.72], [2.17, 9.69, 40.52], [-5.96, 2.77, 40.34], [1.18, 11.09, 39.03], [0.09, 8.95, 38.63], [-2.25, 12.25, 37.84], [1.51, 10.62, 36.69], [0.41, 8.5, 36.39], [0.45, 12.11, 35.23], [-0.64, 10.02, 34.87], [-7.7, 0.78, 33.58], [0.82, 11.63, 32.91], [-0.25, 9.5, 32.59], [-4.44, 0.81, 31.34], [-1.32, 10.95, 31.01]], "relaxed_positions_A": [[-8.69, 0.2, 7.32], [-8.69, 2.99, 7.28], [-6.52, 3.08, 9.22], [-2.17, 12.28, 9.25], [-8.69, 0.03, 11.63], [-8.69, 3.04, 11.63], [-6.52, 3.07, 13.71], [-6.52, 0.0, 13.71], [-8.69, 0.0, 15.89], [-8.69, 3.07, 15.89], [-6.52, 3.07, 18.06], [-6.52, 0.0, 18.06], [-8.69, 0.0, 20.23], [-8.69, 3.07, 20.23], [-6.52, 3.07, 22.4], [-6.52, 0.0, 22.4], [-8.66, 0.04, 24.56], [-8.67, 3.08, 24.56], [-6.38, 3.14, 27.19], [-6.6, 0.14, 26.86], [-8.75, 0.33, 28.71], [-8.73, 3.13, 29.14], [-8.69, 6.34, 7.32], [-8.69, 9.13, 7.28], [-6.52, 9.23, 9.22], [-6.52, 6.14, 9.25], [-8.69, 6.17, 11.63], [-8.69, 9.18, 11.63], [-6.52, 9.22, 13.71], [-6.52, 6.14, 13.71], [-8.69, 6.14, 15.89], [-8.69, 9.22, 15.89], [-6.52, 9.22, 18.06], [-6.52, 6.14, 18.06], [-8.69, 6.14, 20.23], [-8.69, 9.22, 20.23], [-6.52, 9.22, 22.4], [-6.52, 6.14, 22.4], [-8.68, 6.09, 24.44], [-8.78, 9.15, 24.58], [-6.49, 9.32, 26.72], [-6.35, 6.22, 26.92], [-8.69, 6.28, 28.74], [-8.41, 9.23, 28.89], [-4.34, 0.2, 7.32], [-4.35, 2.99, 7.28], [-2.18, 3.08, 9.22], [2.17, 12.28, 9.25], [-4.34, 0.03, 11.63], [-4.34, 3.04, 11.63], [-2.17, 3.07, 13.71], [-2.17, 0.0, 13.71], [-4.35, 0.0, 15.89], [-4.35, 3.07, 15.89], [-2.17, 3.07, 18.06], [-2.17, 0.0, 18.06], [-4.35, 0.0, 20.23], [-4.35, 3.07, 20.23], [-2.17, 3.07, 22.4], [-2.17, 0.0, 22.4], [-4.37, 0.1, 24.52], [-4.42, 3.06, 24.54], [-2.41, 3.03, 26.93], [2.18, 12.23, 26.71], [0.0, 10.61, 28.95], [-4.29, 3.25, 29.2], [-4.34, 6.34, 7.32], [-4.35, 9.13, 7.28], [-2.18, 9.23, 9.22], [-2.17, 6.14, 9.25], [-4.34, 6.17, 11.63], [-4.34, 9.18, 11.63], [-2.17, 9.22, 13.71], [-2.17, 6.14, 13.71], [-4.35, 6.14, 15.89], [-4.35, 9.22, 15.89], [-2.17, 9.22, 18.06], [-2.17, 6.14, 18.06], [-4.35, 6.14, 20.23], [-4.35, 9.22, 20.23], [-2.17, 9.22, 22.4], [-2.17, 6.14, 22.4], [-4.32, 6.22, 24.51], [-4.34, 9.21, 24.44], [-1.99, 9.41, 26.72], [-2.26, 6.19, 26.74], [-4.25, 6.52, 28.81], [-4.22, 9.38, 28.48], [0.0, 0.2, 7.32], [-0.0, 2.99, 7.28], [-10.87, 3.08, 9.22], [-6.52, 12.28, 9.25], [0.0, 0.03, 11.63], [0.0, 3.04, 11.63], [-10.86, 3.07, 13.71], [-10.86, 0.0, 13.71], [0.0, 0.0, 15.89], [0.0, 3.07, 15.89], [-10.86, 3.07, 18.06], [-10.86, 0.0, 18.06], [0.0, 0.0, 20.23], [0.0, 3.07, 20.23], [-10.86, 3.07, 22.4], [-10.86, 0.0, 22.4], [-0.05, 0.09, 24.53], [-0.01, 3.07, 24.57], [-10.82, 3.11, 26.78], [-10.92, 0.08, 26.9], [4.01, 12.36, 28.81], [-0.08, 2.92, 28.64], [0.0, 6.34, 7.32], [-0.0, 9.13, 7.28], [2.17, 9.23, 9.22], [-10.86, 6.14, 9.25], [0.0, 6.17, 11.63], [0.0, 9.18, 11.63], [2.17, 9.22, 13.71], [2.17, 6.14, 13.71], [0.0, 6.14, 15.89], [0.0, 9.22, 15.89], [2.17, 9.22, 18.06], [2.17, 6.14, 18.06], [0.0, 6.14, 20.23], [0.0, 9.22, 20.23], [2.17, 9.22, 22.4], [2.17, 6.14, 22.4], [-0.02, 6.15, 24.49], [0.12, 9.22, 24.5], [2.27, 9.16, 26.7], [1.92, 6.13, 26.77], [-0.14, 6.04, 28.75], [1.24, 8.26, 30.06], [0.89, 4.17, 40.72], [-8.21, 2.3, 40.53], [1.04, 7.67, 40.34], [-9.2, 3.7, 39.04], [-10.29, 1.56, 38.63], [0.4, 4.85, 37.85], [-8.87, 3.23, 36.69], [-9.97, 1.11, 36.39], [-9.93, 4.74, 35.31], [-11.05, 2.65, 34.84], [-0.44, 5.91, 33.87], [-9.58, 4.35, 32.98], [-10.75, 2.33, 32.54], [-10.79, 5.91, 31.76], [1.14, 3.97, 31.37], [-8.67, 6.63, 40.72], [-4.74, 4.76, 40.53], [-8.52, 10.12, 40.34], [-5.72, 6.16, 39.04], [-6.82, 4.02, 38.63], [-9.16, 7.31, 37.85], [-5.4, 5.69, 36.69], [-6.49, 3.57, 36.39], [-6.49, 7.14, 35.27], [-7.57, 5.03, 34.85], [-9.63, 8.5, 33.93], [-6.14, 6.61, 32.98], [-7.29, 4.61, 32.56], [-7.09, 8.23, 31.57], [-8.29, 6.24, 31.07], [-5.19, 9.09, 40.72], [-1.26, 7.22, 40.53], [-9.39, 0.29, 40.34], [-2.25, 8.62, 39.04], [-3.34, 6.48, 38.63], [-5.68, 9.77, 37.85], [-1.92, 8.15, 36.69], [-3.02, 6.03, 36.39], [-2.93, 9.62, 35.2], [-4.11, 7.53, 34.87], [-6.07, 11.15, 33.56], [-2.53, 9.02, 32.87], [-3.75, 6.89, 32.72], [-3.55, 10.31, 31.31], [-4.8, 8.32, 31.3], [-2.59, 1.72, 40.72], [-7.35, 12.14, 40.53], [-2.44, 5.21, 40.34], [0.36, 1.24, 39.04], [3.61, 11.4, 38.63], [-3.07, 2.4, 37.85], [-12.35, 0.77, 36.69], [-9.1, 10.94, 36.39], [-0.35, 2.29, 35.25], [-1.46, 0.16, 34.83], [-4.08, 3.24, 33.74], [-0.04, 1.81, 32.9], [3.23, 11.96, 32.62], [-1.13, 3.25, 31.49], [-2.1, 1.1, 31.1], [-1.72, 11.55, 40.72], [2.21, 9.68, 40.53], [-5.91, 2.75, 40.34], [1.23, 11.07, 39.04], [0.13, 8.94, 38.63], [-2.2, 12.23, 37.85], [1.56, 10.61, 36.69], [0.46, 8.49, 36.39], [0.52, 12.09, 35.21], [-0.59, 9.99, 34.84], [-7.63, 0.76, 33.56], [0.88, 11.6, 32.87], [-0.19, 9.46, 32.59], [-4.37, 0.78, 31.31], [-1.27, 10.9, 30.96]], "largest_force_eV_per_A": 0.058}, "notes_on_the_results": {"warnings": ["Spin–orbit coupling may close or invert PbSe's gap, so its edges may be out by a few tenths of an eV.", "The Fermi level has reached r²SCAN's own conduction band, whose carriers hold it back, so the barriers are less sure. The edges are read just behind the relaxed atoms.", "The joined cell has rearranged, moving an atom of Se in PbSe by 1.9 Å, and another search could end elsewhere.", "The comparison with measurements had no search of the whole zone, and took every spin–orbit shift from r²SCAN, so it doesn't test how the edges of PbSe are found here."], "why_null": "Values of electron_barrier_eV, hole_barrier_eV, interface_dipole_eV and other_endings that aren't known to be sound are left out."}, "run_times": ["structure search with the learned potential PET-MAD and D3 (207 atoms): 457 s on 16 vCPUs (AMD EPYC).", "r²SCAN+rVV10 potentials and edges of a bulk crystal in our DFT code (2 atoms): 4 s on 16 vCPUs (AMD EPYC).", "HSE06 band edges of a bulk crystal in our DFT code (2 atoms): 6 s on 16 vCPUs (AMD EPYC).", "r²SCAN+rVV10 relaxation of a slab in our DFT code, 5 runs (75 to 207 atoms): 159 to 1,231 s each on 16 vCPUs (AMD EPYC).", "r²SCAN+rVV10 single point of a slab in our DFT code, 5 runs (75 to 207 atoms): 39 to 536 s each on 16 vCPUs (AMD EPYC, Intel Xeon).", "HSE06 band edges of PbSe, at listed points and over the zone, in our DFT code (2 atoms): 9 s on 16 vCPUs (Intel Xeon).", "HSE06 band edges of PbSe over the zone, without and with spin–orbit coupling, each started from r²SCAN, in our DFT code (2 atoms): 41 s on 16 vCPUs (Intel Xeon)."]}